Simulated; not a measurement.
{"series": "the Pt 4f line of Pt that is bonded to nine Pt and one Hf at an interface, from that of the Pt electrode there, by the stack", "what_changes": "the stack, and the atom's own place and strain", "about": "These values are gathered from the members' own records, and the series may have further members that aren't given here. A pair of members is compared in the methods that have both. The methods disagree on it if two put it in opposite orders, each by more than any stated margin, and it's otherwise too close to tell if one is within that margin. Signs are counted likewise. A percentage is null where the mean size is within the margin. Agreement between methods doesn't show that they're right.", "quantities": [{"quantity": "its shift, in eV", "methods_and_checks": ["XPS binding energies by ΔSCF in VASP 6.6.1, with plane waves to 420 eV and PAW potentials, in the meta-GGA r²SCAN, the meta-GGA LAK and the GGA PBEsol, each self-consistent. A binding energy is the total energy with one core electron taken from one atom, less the ground state's, with the atoms held. The valence electrons relax about the hole. The hole is spherical and has no spin, and the other core electrons are frozen, so there are no multiplets, spin–orbit splittings, satellites or widths. The structures were relaxed beforehand in our DFT code's r²SCAN. The runs have the one k-point (¼, ¼, 0), 0.2 eV of Gaussian smearing and no spin. The electron goes to the Fermi level, so the cell stays neutral. The hole's periodic images are removed by this study's own model of a Gaussian charge between grounded plates, with the oxide's calculated optical permittivity. The metal's electrons screen the hole, partly on its own atom, whose gain is counted in the bands within about 1 eV of the Fermi level. Holes are made only in the metal and within about 5.5 Å of it, since in so small a cell a further one and its images can pull the oxide's conduction band down to the Fermi level. Each binding energy is calculated as a difference from the same line in a gas. A shift uses no measured value. Against measurements, this study's HSE06 values (r²SCAN's at metals) were off on average by 0.32 eV (28.4%) in 55 shifts of atoms at interfaces or defects (with the right sign in 50 of the 51 of 0.3 eV or more), 0.33 eV (12.1%) in 16 shifts between layers (with the right sign in 16 of the 16 of 0.3 eV or more) and 0.42 eV (42% of a typical shift of 1 eV) in 38 lines counted from another element's or from a metal's Fermi level. Our marks are 25% with nine right signs in ten for each of the first two groups, and 0.5 eV for the third. By those, the first misses. Without GeO₂'s values, whose miss led us to change Ge's PAW file, the first group was 0.29 eV (26.6%) off, and the first misses. 49 more measured values have no calculated one. A measured peak's assignment to a bonding is itself often inferred, and some were measured on another shell, as Ga's and Ge's 3d. As a test of the frozen core, HSE06's shifts between gas molecules were set against all-electron ΔSCF in PySCF: Pt 4f was, in one shift, 0.19 eV (4%) too large. Each value is one atom's, in one small model, and atoms of one bonding differ by a few tenths of an eV in a glass. The core is frozen but for the hole."], "members": [{"member": "Pt2 in a stack of amorphous HfO₂ between Pt(111) electrodes, in the electrode's outer plane at interface 2", "r²SCAN": -0.15, "LAK": -0.11, "PBEsol": -0.19}, {"member": "Pt6 in a stack of monoclinic HfO₂(010) between Pt(111) electrodes, 0.3 Å outside the electrode's outer plane at interface 2", "r²SCAN": 0.05, "LAK": 0.11, "PBEsol": -0.01}], "agreement": {"margin": 0.1, "all methods": {"on_each_member's_sign": {"agree": 1, "disagree": 0, "too_close_to_tell": 1}, "on_each_pair's_order": {"agree": 1, "disagree": 0}}, "LAK against r²SCAN": {"on_each_member's_sign": {"agree": 1, "disagree": 0, "too_close_to_tell": 1}, "on_each_pair's_order": {"agree": 1, "disagree": 0}, "mean_difference": 0.05, "mean_absolute_difference_as_percent_of_the_mean_size": null, "mean_absolute_difference_in_changes_between_members_as_percent_of_their_mean_size": 10.0}, "PBEsol against r²SCAN": {"on_each_member's_sign": {"agree": 1, "disagree": 0, "too_close_to_tell": 1}, "on_each_pair's_order": {"agree": 1, "disagree": 0}, "mean_difference": -0.05, "mean_absolute_difference_as_percent_of_the_mean_size": null, "mean_absolute_difference_in_changes_between_members_as_percent_of_their_mean_size": 10.0}}}]}